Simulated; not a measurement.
{"material": "Pnma GdScO₃(001) on P4₂/mnm SnO₂(100)", "family": "junctions of semiconductors and insulators", "design": {"substrate": "SnO2", "film": "GdScO3", "fit": 1}, "method": "One abrupt interface between two stoichiometric slabs in vacuum, at 0 K, with the film strained to the substrate. Indices are on the axes of each space group's standard setting. Each crystal was relaxed beforehand in r²SCAN+rVV10 in VASP. The learned potential PET-MAD ranked its faces and endings, and with D3 chose the arrangement, and but for magnetic metals and some other magnets set the film's thinning and inner displacements and each slab's far face, which DFT holds as they are. r²SCAN+rVV10 in our DFT code (PAW, 480 eV, dipole correction) relaxed up to 6 Å on each side of the interface, and the same atoms of each slab alone, for up to three pairs of endings. The values are those of the pair with the highest work of separation less the cost of its two cuts, which is the potential's less what the bare slabs gain in DFT. Band edges are those of the unstrained bulk crystals in HSE06, plus any spin–orbit shift from r²SCAN in VASP, lined up by the atoms' potentials in each slab's middle, and followed to the interface along any field there.", "check_against_measurements": {"summary": "The valence offsets were compared with published measurements on 103 pairs, whatever face was measured, and the conduction offsets on 40, many of them derived from measured gaps. They were 0.91 and 0.93 eV off (root mean square). Half of the valence offsets were within 0.38 eV, but 19 missed by over 1 eV, and the worst by 3.9 eV. Sorted afterwards, those with a face that is said to be made neutral by a partly filled plane, or with a warning of a field, did no better than predicting no change, and those with a gap of over 6 eV were about 1.2 eV off. The work and the dipole are unchecked. About a fifth of the library was added after this comparison: most of its magnets, ordered alloys and semimetals, every crystal of over 24 atoms, and those with Pr, Nd or a noble gas.", "properties": {"valence offset": {"bar": "missed, with a mean error in a change of 0.92 eV, against a bar of 0.35 and 1.76 for predicting no change", "least_change_taken_as_resolved": "0.95 eV"}, "conduction offset": {"bar": "missed, with a mean error in a change of 0.70 eV, against a bar of 0.35 and 1.42 for predicting no change", "least_change_taken_as_resolved": "0.95 eV"}}}, "known_limit": "Where our DFT code holds a lanthanide's 4f shell in the core, it uses pslibrary's PAW files with an added f projector. That projector was set by agreement with VASP, so a repeat in VASP isn't wholly independent.", "warnings": ["The 4f electrons of Gd are held in the core, as for a trivalent atom, by pslibrary's PAW files with an added f projector that was set by agreement with VASP.", "Nothing tests how far the two crystals would react in time, or whether this interface could be grown. Other faces, endings or oxygen contents can give very different values."], "caution": "Some of these results are doubtful; see the notes after them.", "substrate": {"formula": "SnO2", "space_group": "P4_2/mnm", "lattice_lengths_A": [4.752, 4.752, 3.205], "face": "(100)", "cells_in_the_ending": 1, "outer_planes_before_relaxing": "O, Sn at 0.9 Å, O at 1.8 Å, O at 2.4 Å", "on_the_relaxed_bare_face": "each element's outermost atom lies at a depth of 0.0 Å for O and 1.0 Å for Sn", "hse06_gap_eV": 2.85, "r2scan_rvv10_gap_without_spin_orbit_coupling_eV": 1.75, "spin_orbit_coupling_included": true, "bare_ionisation_energy_eV": 9.28, "bare_electron_affinity_eV": 6.43}, "film": {"formula": "GdScO3", "space_group": "Pnma", "lattice_lengths_A": [5.74, 7.91, 5.451], "face": "(001)", "cells_in_the_ending": 1, "outer_planes_before_relaxing": "O₂, O at 0.4 Å, Gd₂Sc₂ at 1.0 Å, O at 1.7 Å", "on_the_relaxed_bare_face": "each element's outermost atom lies at a depth of 0.0 Å for O, 0.8 Å for Gd and 0.8 Å for Sc", "note": "The lattice lengths are the unstrained crystal's, and the bare levels the strained film's.", "hse06_gap_eV": 6.28, "r2scan_rvv10_gap_without_spin_orbit_coupling_eV": 5.03, "spin_orbit_coupling_included": true, "bare_ionisation_energy_eV": 6.73, "bare_electron_affinity_eV": 0.45}, "fit": "1 cell of GdScO₃(001) on 3 of SnO₂(100), with [100] along [01-1], in 45.7 Å² and 142 atoms; the film is strained by +2.6% and −2.0% in the plane and −0.2% along its normal", "values": {"valence_offset_eV": -0.14, "conduction_offset_eV": 3.28, "work_of_separation_J_per_m2": 2.85, "shortest_distance_across_A": 1.99, "interface_dipole_eV": -2.7, "alignment": "between types I and II, as the two valence edges are nearly level"}, "standard_errors": {}, "definitions": {"valence_offset_eV": "The film's valence edge less the substrate's.", "conduction_offset_eV": "The film's conduction edge less the substrate's.", "work_of_separation_J_per_m2": "The energy to part the interface into two relaxed slabs, with the film still strained.", "shortest_distance_across_A": "The shortest distance between an atom of the substrate and one of the film.", "interface_dipole_eV": "How far joining raises the film's levels against the substrate's, from where a common vacuum level puts them."}, "search": ["the learned potential PET-MAD, with D3's dispersion, relaxed 32 placings, and has a work of separation of 2.91 J/m² for this one", "SnO₂ ends, before relaxing and in one cell of its face, in O, Sn at 0.9 Å, O at 1.8 Å, O at 2.4 Å", "GdScO₃ ends, before relaxing and in one cell of its face, in O₂, O at 0.4 Å, Gd₂Sc₂ at 1.0 Å, O at 1.7 Å", "the potential has no spin, and was given Y in place of Gd"], "other_endings": [], "bonding": "shortest distance across 1.99 Å (O–Sn, the film's atom first); contacts within 1.17 times their covalent radii and 0.7 Å of both atoms' shortest: O–Sn 6.6 per nm² at 1.99–2.16 Å, Sc–O 4.4 per nm² at 2.06–2.22 Å, Gd–O 4.4 per nm² at 2.15–2.61 Å", "structure": {"cell_A": [[3.205, 4.752, 0.0], [-6.41, 4.752, 0.0], [0.0, 0.0, 50.4]], "symbols": "O Sn O O Sn O O Sn O O Sn O O Sn O O Sn O O Sn O O Sn O O Sn O O Sn O O Sn O O Sn O O Sn O O Sn O O Sn O O Sn O O Sn O O Sn O O Sn O O Sn O O Sn O O Sn O O Sn O O Sn O O O O Gd Sc Sc Gd O O O O O O Gd Sc Sc Gd O O O O O O Gd Sc Sc Gd O O O O O O Gd Sc Sc Gd O O O O O O Gd Sc Sc Gd O O O O O O Gd Sc Sc Gd O O O O O O Gd Sc Sc Gd O O O", "substrate_atoms": 72, "positions_from_the_learned_potential_A": [[-3.21, 6.48, 6.53], [-1.6, 7.07, 7.57], [-3.2, 8.18, 8.43], [-1.6, 5.72, 9.09], [-3.21, 4.76, 9.97], [-4.81, 3.82, 10.88], [-3.2, 6.2, 11.43], [-1.6, 7.13, 12.34], [-3.2, 8.05, 13.27], [-1.6, 5.68, 13.79], [-3.2, 4.75, 14.72], [-4.81, 3.83, 15.64], [-3.2, 6.2, 16.17], [-1.6, 7.13, 17.09], [-3.2, 8.05, 18.02], [-1.6, 5.68, 18.55], [-3.2, 4.75, 19.47], [-4.81, 3.85, 20.41], [-3.18, 6.22, 20.9], [-1.59, 7.13, 21.85], [-3.22, 8.04, 22.76], [-1.59, 5.67, 23.32], [-3.2, 4.79, 24.23], [-4.81, 3.84, 25.04], [-0.0, 1.73, 6.53], [-4.81, 7.07, 7.57], [0.0, 3.43, 8.43], [-4.81, 5.72, 9.09], [-0.0, 0.01, 9.97], [1.6, 3.82, 10.88], [0.0, 1.45, 11.43], [1.6, 2.38, 12.34], [0.0, 3.3, 13.27], [-4.81, 5.68, 13.79], [0.0, 0.0, 14.72], [1.6, 3.83, 15.64], [-0.0, 1.45, 16.17], [1.6, 2.38, 17.09], [0.0, 3.3, 18.02], [-4.81, 5.68, 18.55], [0.0, 0.0, 19.47], [1.6, 3.84, 20.39], [-0.02, 1.44, 20.94], [-4.8, 7.12, 21.8], [0.02, 3.25, 22.81], [-4.75, 5.69, 23.23], [-6.39, 4.78, 24.13], [1.69, 4.02, 25.41], [-0.0, 6.48, 6.53], [-1.6, 2.32, 7.57], [-3.2, 3.43, 8.43], [1.6, 5.72, 9.09], [-0.0, 4.76, 9.97], [-1.6, 3.82, 10.88], [0.0, 6.2, 11.43], [-1.6, 2.38, 12.34], [-3.2, 3.3, 13.27], [1.6, 5.68, 13.79], [-0.0, 4.75, 14.72], [-1.6, 3.83, 15.64], [0.0, 6.2, 16.17], [-1.6, 2.38, 17.09], [-3.2, 3.3, 18.02], [1.6, 5.68, 18.55], [-0.0, 4.75, 19.47], [-1.6, 3.84, 20.41], [-0.0, 6.21, 20.93], [-1.62, 2.38, 21.86], [-3.2, 3.32, 22.76], [1.54, 5.66, 23.32], [-0.02, 4.68, 24.25], [-1.68, 3.69, 25.14], [-5.8, 5.18, 43.87], [-2.93, 2.98, 43.81], [-0.13, 3.13, 43.59], [-1.76, 8.05, 43.13], [-1.64, 4.36, 43.06], [-4.91, 6.81, 43.08], [-1.43, 1.28, 43.04], [-2.93, 6.08, 42.79], [2.17, 3.91, 42.03], [-0.18, 5.57, 41.96], [0.73, 1.56, 41.31], [-1.75, 3.3, 41.36], [-4.56, 3.68, 41.06], [0.28, 3.67, 40.54], [0.03, 6.92, 40.38], [-3.19, 9.33, 40.38], [-3.4, 5.49, 40.25], [1.46, 5.5, 39.66], [-3.68, 7.57, 39.33], [-1.42, 5.9, 39.29], [-5.29, 5.18, 38.72], [-2.97, 3.51, 38.77], [-0.12, 3.14, 38.38], [-1.77, 7.87, 37.8], [-1.56, 4.59, 37.68], [-4.77, 6.96, 37.68], [-1.35, 1.3, 37.56], [-3.0, 6.05, 36.98], [2.17, 3.99, 36.64], [-0.15, 5.66, 36.59], [0.57, 1.62, 36.0], [-1.75, 3.29, 36.05], [-4.6, 3.67, 35.66], [0.25, 3.68, 35.08], [0.04, 6.97, 34.96], [-3.16, 9.34, 34.96], [-3.37, 5.5, 34.84], [1.48, 5.51, 34.26], [-3.69, 7.56, 33.91], [-1.37, 5.89, 33.87], [-5.29, 5.18, 33.28], [-2.97, 3.51, 33.33], [-0.12, 3.14, 32.94], [-1.77, 7.87, 32.36], [-1.56, 4.59, 32.24], [-4.77, 6.96, 32.24], [-1.35, 1.3, 32.12], [-3.0, 6.05, 31.54], [2.17, 3.99, 31.19], [-0.15, 5.66, 31.15], [0.63, 1.6, 30.55], [-1.73, 3.25, 30.66], [-4.59, 3.67, 30.25], [0.26, 3.69, 29.68], [0.02, 6.98, 29.58], [-3.19, 9.35, 29.47], [-3.51, 5.6, 29.42], [1.43, 5.52, 28.87], [-3.74, 7.64, 28.37], [-1.47, 5.89, 28.56], [-5.23, 5.19, 27.92], [-2.94, 3.36, 27.85], [-0.18, 3.2, 27.59], [-1.76, 7.76, 26.99], [-1.56, 4.63, 26.95], [-4.89, 6.97, 26.65], [-1.56, 1.51, 26.77], [-3.11, 6.0, 26.03], [0.15, 1.48, 25.49], [-0.3, 5.92, 25.92]], "relaxed_positions_A": [[-3.21, 6.48, 6.53], [-1.6, 7.07, 7.57], [-3.2, 8.18, 8.43], [-1.6, 5.72, 9.09], [-3.21, 4.76, 9.97], [-4.81, 3.82, 10.88], [-3.2, 6.2, 11.43], [-1.6, 7.13, 12.34], [-3.2, 8.05, 13.27], [-1.6, 5.68, 13.79], [-3.2, 4.75, 14.72], [-4.81, 3.83, 15.64], [-3.2, 6.2, 16.17], [-1.6, 7.13, 17.09], [-3.2, 8.05, 18.02], [-1.6, 5.68, 18.55], [-3.2, 4.75, 19.47], [-4.81, 3.84, 20.4], [-3.18, 6.23, 20.89], [-1.59, 7.13, 21.86], [-3.22, 8.05, 22.74], [-1.59, 5.67, 23.31], [-3.21, 4.79, 24.23], [-4.82, 3.81, 25.01], [-0.0, 1.73, 6.53], [-4.81, 7.07, 7.57], [0.0, 3.43, 8.43], [-4.81, 5.72, 9.09], [-0.0, 0.01, 9.97], [1.6, 3.82, 10.88], [0.0, 1.45, 11.43], [1.6, 2.38, 12.34], [0.0, 3.3, 13.27], [-4.81, 5.68, 13.79], [0.0, 0.0, 14.72], [1.6, 3.83, 15.64], [0.0, 1.45, 16.17], [1.6, 2.38, 17.09], [0.0, 3.3, 18.02], [-4.81, 5.68, 18.55], [0.0, 0.0, 19.47], [1.6, 3.83, 20.38], [-0.02, 1.45, 20.93], [-4.8, 7.12, 21.8], [0.02, 3.26, 22.8], [-4.75, 5.68, 23.21], [-6.38, 4.78, 24.12], [1.71, 4.03, 25.41], [-0.0, 6.48, 6.53], [-1.6, 2.32, 7.57], [-3.2, 3.43, 8.43], [1.6, 5.72, 9.09], [-0.0, 4.76, 9.97], [-1.6, 3.82, 10.88], [0.0, 6.2, 11.43], [-1.6, 2.38, 12.34], [-3.2, 3.3, 13.27], [1.6, 5.68, 13.79], [0.0, 4.75, 14.72], [-1.6, 3.83, 15.64], [0.0, 6.2, 16.17], [-1.6, 2.38, 17.09], [-3.2, 3.3, 18.02], [1.6, 5.68, 18.55], [0.0, 4.75, 19.47], [-1.6, 3.83, 20.4], [-0.0, 6.21, 20.92], [-1.62, 2.38, 21.86], [-3.2, 3.32, 22.75], [1.54, 5.65, 23.3], [-0.02, 4.68, 24.26], [-1.68, 3.68, 25.13], [-5.81, 5.17, 43.92], [-2.94, 2.97, 43.87], [-0.14, 3.12, 43.64], [-1.77, 8.04, 43.18], [-1.65, 4.36, 43.11], [-4.92, 6.8, 43.14], [-1.44, 1.28, 43.1], [-2.94, 6.07, 42.85], [2.17, 3.91, 42.08], [-0.18, 5.56, 42.01], [0.72, 1.56, 41.36], [-1.76, 3.3, 41.42], [-4.57, 3.68, 41.12], [0.27, 3.66, 40.6], [0.03, 6.91, 40.43], [-3.2, 9.32, 40.43], [-3.4, 5.48, 40.31], [1.45, 5.49, 39.72], [-3.69, 7.56, 39.39], [-1.42, 5.89, 39.35], [-5.3, 5.17, 38.78], [-2.98, 3.51, 38.83], [-0.13, 3.13, 38.43], [-1.78, 7.86, 37.86], [-1.57, 4.58, 37.74], [-4.78, 6.96, 37.74], [-1.36, 1.3, 37.61], [-3.0, 6.04, 37.04], [2.16, 3.99, 36.69], [-0.16, 5.65, 36.65], [0.56, 1.61, 36.06], [-1.76, 3.28, 36.11], [-4.61, 3.66, 35.71], [0.24, 3.67, 35.14], [0.03, 6.96, 35.02], [-3.17, 9.33, 35.01], [-3.38, 5.49, 34.89], [1.47, 5.5, 34.32], [-3.7, 7.55, 33.97], [-1.38, 5.88, 33.92], [-5.3, 5.17, 33.34], [-2.98, 3.51, 33.39], [-0.13, 3.13, 32.99], [-1.78, 7.86, 32.42], [-1.57, 4.58, 32.29], [-4.78, 6.96, 32.3], [-1.36, 1.3, 32.17], [-3.0, 6.04, 31.6], [2.16, 3.99, 31.25], [-0.16, 5.65, 31.2], [0.63, 1.58, 30.6], [-1.77, 3.28, 30.69], [-4.62, 3.64, 30.24], [0.25, 3.68, 29.71], [0.01, 6.97, 29.63], [-3.19, 9.34, 29.51], [-3.49, 5.57, 29.45], [1.45, 5.54, 28.94], [-3.76, 7.64, 28.39], [-1.44, 5.87, 28.56], [-5.28, 5.21, 27.93], [-2.93, 3.36, 27.88], [-0.16, 3.22, 27.57], [-1.76, 7.77, 27.0], [-1.56, 4.62, 26.96], [-4.89, 6.97, 26.67], [-1.55, 1.48, 26.8], [-3.12, 5.98, 26.03], [0.17, 1.49, 25.46], [-0.31, 5.92, 25.91]], "largest_force_eV_per_A": 0.02}, "notes_on_the_results": {"warnings": ["The joined cell has rearranged, moving an atom of O in GdScO₃ by 2.6 Å, and another search could end elsewhere."]}, "run_times": ["structure search with the learned potential PET-MAD and D3 (142 atoms): 451 s on 16 vCPUs (AMD EPYC).", "r²SCAN+rVV10 potentials and edges of a bulk crystal in our DFT code (6 atoms): 6 s on 16 vCPUs (Intel Xeon).", "HSE06 band edges of a bulk crystal in our DFT code (6 atoms): 5 s on 16 vCPUs (AMD EPYC).", "r²SCAN+rVV10 potentials and edges of a bulk crystal in our DFT code (20 atoms): 10 s on 16 vCPUs (AMD EPYC).", "HSE06 band edges of a bulk crystal in our DFT code (20 atoms): 62 s on 60 vCPUs (AMD EPYC).", "r²SCAN+rVV10 relaxation of a slab in our DFT code, 2 runs (70 to 142 atoms): 151 to 1,081 s each on 16 vCPUs (AMD EPYC, Intel Xeon).", "r²SCAN+rVV10 single point of a slab in our DFT code, 2 runs (70 to 142 atoms): 94 to 658 s each on 16 vCPUs (AMD EPYC).", "r²SCAN+rVV10 relaxation of a slab in our DFT code (72 atoms): 56 s on 16 vCPUs (AMD EPYC).", "r²SCAN+rVV10 single point of a slab in our DFT code (72 atoms): 36 s on 16 vCPUs (AMD EPYC)."]}